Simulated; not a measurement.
{"formula": "Y2PtAl6Ge4", "space_group": "R-3m", "property": "plasma frequency and Fermi velocity", "method": {"name": "r²SCAN", "program": "The DFT code and BoltzTraP2 26.3.1", "known_error": "In our tests on 28 metals, its plasma frequencies missed the measured ones by 13% in the median and were mostly too high, most of all in the magnets Fe and FeSn, at 1.7 and 2.6 times the measured."}, "notes": ["BoltzTraP2 interpolated the bands from 240 irreducible k-points. The sums over the Fermi surface are at 300 K, without spin–orbit coupling. The plasma frequency is Drude's, unscreened. All electrons are taken to have one mean free path λ, which isn't calculated. Correlations that make electrons heavier are left out."], "structure": {"cell": {"a": 4.179, "c": 51.388}, "sites": [["Y", "6c", 0, 0, 0.4333], ["Pt", "3a", 0, 0, 0], ["Al", "6c", 0, 0, 0.0488], ["Al", "6c", 0, 0, 0.1847], ["Al", "6c", 0, 0, 0.3189], ["Ge", "6c", 0, 0, 0.1348], ["Ge", "6c", 0, 0, 0.2662]], "relaxed_in": "r²SCAN", "starting_structure": "a guess, made by putting other elements into another crystal's structure, and relaxing or resizing it with learned potentials"}, "values": {"plasma_frequency_eV": 3.78, "rms_fermi_velocity_1e5_m_per_s": 7.43, "resistivity_times_mean_free_path_1e-16_ohm_m2": 26.9, "lowest_plasma_frequency_eV": 1.7, "highest_plasma_frequency_eV": 4.47, "resistivity_times_mean_free_path_along_best_axis_1e-16_ohm_m2": 19.5, "resistivity_times_mean_free_path_along_worst_axis_1e-16_ohm_m2": 112}, "ground_state": {"method": "r²SCAN", "program": "dft", "energy_above_hull_meV_per_atom": 0, "magnetic_order": "none"}, "notes_on_the_results": {"notes": ["The plasma frequency is 4.47 eV in the ab plane and 1.70 along c, with a root mean square of 3.78. On their own k-mesh, these sums have 0.20 states per eV and atom at the Fermi level.", "The resistivity times λ is 19.5 × 10⁻¹⁶ Ω m² in the ab plane and 112 along c, with a harmonic mean of 26.9."]}, "run_times": {"this_property": ["r²SCAN single point with band energies, 5 runs (13 atoms, 200 k-points): from 7 s (bands at 40 k-points) to 21 s (bands at 320 k-points) on 16 vCPUs (AMD EPYC), summing to 75 s.", "BoltzTraP2, band interpolation and Boltzmann transport, 3 runs (13 atoms, 5 bands): from 4 s (40 irreducible k-points) to 5 s (240 irreducible k-points) on 4 vCPUs (Intel Xeon), summing to 14 s.", "Together these used 21 vCPU-minutes."]}}